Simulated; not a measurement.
{"formula": "SrPd9Sb2", "space_group": "I4_1/amd", "property": "orbital make-up of the electronic states", "method": {"name": "r²SCAN, with Löwdin's projections of the states", "program": "our DFT code", "known_error": "In our tests on 61 crystals, our DFT code and VASP agreed within 0.05 eV on a centre and 1 point on a share nine times in ten, but another choice of orbitals often changes a share by 10 to 60% of itself, and typically moves a centre by 0.1 eV, or by 0.3 for an early metal's d and 0.7 for a metal's p."}, "notes": ["Our DFT code projects the states on free atoms' orbitals, made orthogonal by Löwdin's method, and our own script averages over energy, so counts and shares are approximate.", "A shell's centre is the mean energy of the middle 80% of its filled states, over all its element's atoms, and its marks are the means around their 10% and 90% points. Its count includes its share of the bonds, so a formally empty shell has one too.", "Energies are from the Fermi level, and states are counted down to −12 eV, or −17 for Sb 5s and Sb 5p. A shell may have gaps between its marks, so its centre is a mean and needn't be a level. Weight in a distant band can pull a mark far out, and the centre too.", "Densities of states are of both spins, and are converged to about 5%, except beside narrow peaks and in dips. Those at the Fermi level are averaged over about 0.1 eV, so beside a steep edge they take in its tail.", "The rest of the states lies in shells that aren't named, such as most elements' outer s, or in no orbital, as between the atoms. Most metals' empty p shells aren't projected on, so their neighbours' counts and shares take in part of that weight.", "The empty d shell of Sr is projected on for the shares, and not for the counts.", "The d shell of Sr is wide enough to take in part of the neighbours' states, so its weight at the Fermi level can be too high.", "These states are calculated without spin–orbit coupling, which would split Sb 5p."], "structure": {"origin_choice": 2, "cell": {"a": 11.13, "c": 6.966}, "sites": [["Sr", "4a", 0, 0.75, 0.125], ["Pd", "4b", 0, 0.25, 0.375], ["Pd", "32i", 0.1232, 0.0474, 0.1809], ["Sb", "8d", 0, 0, 0.5]], "relaxed_in": "r²SCAN", "starting_structure": "a guess, made by putting other elements into another crystal's structure, and relaxing or resizing it with learned potentials"}, "values": {"filled_shells": {"Pd 4d": {"electrons_per_atom": 9.4, "centre_eV": -2.81, "lower_mark_eV": -4.7, "upper_mark_eV": -1.1}, "Sb 5s": {"electrons_per_atom": 1.6, "centre_eV": -10.37, "lower_mark_eV": -11.5, "upper_mark_eV": -2.2}, "Sb 5p": {"electrons_per_atom": 3.2, "centre_eV": -4.86, "lower_mark_eV": -6.3, "upper_mark_eV": -1.3}}, "states_at_the_fermi_level_per_eV_per_atom": 0.42, "mean_states_per_eV_per_atom_in_ranges_from_the_fermi_level": {"−1.5 to 0 eV": 1.01, "−0.3 to 0 eV": 0.38, "0 to 0.3 eV": 0.48, "0 to 1.5 eV": 0.43}, "shares_at_the_fermi_level_percent": {"Pd 4d": 54, "Sb 5p": 19, "Sr 4d": 4, "Sb 5s": 3, "the rest": 21}, "states_at_the_fermi_level_per_eV_per_atom_of_its_element": {"Sr 4d": 0.2, "Pd 4d": 0.3, "Sb 5s": 0.076, "Sb 5p": 0.47}}, "ground_state": {"method": "r²SCAN", "program": "our DFT code", "energy_above_hull_meV_per_atom": 6, "magnetic_order": "none"}, "notes_on_the_results": {"notes": ["Within 1.5 eV of the Fermi level the density of states, per eV and atom and averaged over about 0.1 eV, is highest (1.72) at −1.35 eV. Within 1.5 eV of the Fermi level it is lowest (0.25) at +0.70 eV."]}, "run_times": {"this_property": ["Our DFT code, r²SCAN single point with density of states, 2 runs (24 atoms, 6×6×6 k-mesh, 11×11×11 k-mesh for the density of states): 64 s to 2.8 min each on 16 vCPUs.", "Of these, the runs added for the analysis of the shells (methods run: r²SCAN) used 17 vCPU-minutes.", "Of these, the runs added for the analysis of the Fermi level (methods run: r²SCAN) used 45 vCPU-minutes.", "A calculation may also rest on runs that weren't added for it."]}}